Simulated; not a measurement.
{"formula": "Y2CuP2O", "space_group": "C2/m", "property": "phonon spectrum", "method": {"name": "harmonic phonons by finite displacements in r²SCAN", "program": "The DFT code for the forces and phonopy 4.13 for the interpolation, with our own scripts for the force constants and sums", "known_error": "In our tests on crystals that r²SCAN makes metals without moments, the entropy at 298 K was typically 2% from the measured one and at worst 13% too low (13 crystals), the highest optical frequency at Γ, without any longitudinal shift, typically 4% and at worst 14% (14), and the zone's boundary wasn't tested."}, "notes": ["The force constants are from frozen waves at 6 distinct wavevectors, on a superlattice that is at least 7 Å across.", "On a superlattice under 10 Å across the displacements may be off by 5% or more, since it has few of the long waves on which they rest.", "The sums over the modes are given whether or not the crystal survives to each temperature, and leave out anharmonicity and thermal expansion.", "The k-points can move a metal's low modes far: in our tests a denser mesh raised one by half in one metal, and made a large imaginary one real in another.", "An instability that the Fermi surface causes between the calculated wavevectors could be missed, as could a weak one to a uniform strain.", "The Debye temperature is that of a Debye spectrum with the same mean frequency, and can lie far from the usual one, which rests on the sound waves.", "The dispersion's lines are in the reciprocal axes of the conventional cell, and run from Γ up to the wave that doubles the primitive cell. A point with * is interpolated, which is least sure for the lowest branches, and can make a real mode imaginary. On a superlattice under 10 Å across, a low mode with * can be off by half or more, as one was in our test of HfVGe. Without the LO–TO splitting, its longitudinal modes may be too low at ζ = 0, and any interpolated point is less sure.", "Wavevectors q are in the reciprocal axes of the conventional cell.", "The remaining notes are on the crystal's structure and ground state.", "r²SCAN puts Cu's and Ag's filled d levels too high, so such a compound's gap is typically 0.6 to 1.1 eV too narrow, and can close."], "caution": "Some of these results are doubtful; see the notes after them.", "structure": {"cell": {"a": 14.441, "b": 3.992, "c": 10.129, "beta": 134.25}, "sites": [["Y", "4i", 0.1234, 0, 0.4422], ["Y", "4i", 0.175, 0, 0.1419], ["Cu", "4i", 0.3578, 0, 0.1116], ["P", "4i", 0.1497, 0, 0.7684], ["P", "4i", 0.4725, 0, 0.8656], ["O", "4i", 0.2848, 0, 0.439]], "relaxed_in": "r²SCAN", "starting_structure": "a guess, made by putting other elements into a known structure and scaling its cell"}, "values": {"has_imaginary_modes": false, "highest_frequency_cm-1": 512, "optical_frequencies_at_gamma_cm-1": [78, 92, 99, 106, 110, 111, 134, 140, 147, 147, 151, 155, 182, 200, 206, 206, 214, 225, 225, 263, 270, 274, 285, 292, 311, 318, 353, 368, 410, 427, 447, 462, 478], "frequencies_at_zone_boundary_cm-1": {"q = (1, 0, 1/2)": [45, 69, 74, 78, 91, 103, 106, 109, 129, 136, 136, 139, 153, 154, 162, 165, 182, 204, 205, 209, 223, 224, 264, 274, 289, 289, 295, 315, 322, 368, 377, 409, 427, 447, 462, 477], "q = (1, 0, 0)": [52, 67, 87, 92, 96, 100, 104, 114, 115, 136, 146, 146, 147, 165, 175, 180, 190, 200, 201, 203, 209, 225, 254, 272, 290, 290, 299, 314, 315, 355, 365, 411, 431, 461, 469, 476], "q = (0, 0, 1/2)": [54, 60, 62, 71, 86, 93, 96, 112, 121, 137, 140, 144, 148, 154, 177, 198, 198, 202, 205, 221, 224, 232, 258, 273, 273, 283, 292, 313, 322, 346, 366, 411, 435, 461, 466, 500], "q = (1/2, 1/2, 0)": [77, 78, 106, 107, 110, 121, 123, 134, 139, 142, 143, 144, 169, 180, 181, 191, 209, 220, 236, 242, 244, 262, 274, 279, 285, 307, 309, 317, 319, 333, 334, 419, 423, 438, 502, 507], "q = (1/2, 1/2, 1/2)": [79, 81, 99, 106, 120, 123, 124, 127, 136, 142, 147, 156, 176, 176, 181, 188, 204, 222, 235, 240, 244, 260, 276, 280, 283, 309, 309, 316, 317, 333, 334, 418, 422, 438, 500, 512]}, "dispersion_cm-1": {"(ζ, 0, 0)": {"ζ = 0": [0, 0, 0, 78, 92, 99, 106, 110, 111, 134, 140, 147, 147, 151, 155, 182, 200, 206, 206, 214, 225, 225, 263, 270, 274, 285, 292, 311, 318, 353, 368, 410, 427, 447, 462, 478], "ζ = 1/2*": [36, 49, 78, 84, 92, 100, 103, 104, 115, 124, 141, 143, 146, 160, 164, 180, 197, 204, 205, 213, 219, 225, 263, 273, 281, 291, 293, 311, 317, 356, 371, 409, 428, 460, 461, 483], "ζ = 1": [52, 67, 87, 92, 96, 100, 104, 114, 115, 136, 146, 146, 147, 165, 175, 180, 190, 200, 201, 203, 209, 225, 254, 272, 290, 290, 299, 314, 315, 355, 365, 411, 431, 461, 469, 476]}, "(0, ζ, 0)": {"ζ = 0": [0, 0, 0, 78, 92, 99, 106, 110, 111, 134, 140, 147, 147, 151, 155, 182, 200, 206, 206, 214, 225, 225, 263, 270, 274, 285, 292, 311, 318, 353, 368, 410, 427, 447, 462, 478], "ζ = 1/2*": [77, 83, 105, 107, 110, 119, 122, 132, 137, 142, 142, 144, 172, 180, 185, 190, 206, 221, 235, 238, 243, 262, 271, 280, 283, 308, 309, 315, 317, 333, 333, 412, 426, 435, 501, 509], "ζ = 1": [52, 67, 87, 92, 96, 100, 104, 114, 115, 136, 146, 146, 147, 165, 175, 180, 190, 200, 201, 203, 209, 225, 254, 272, 290, 290, 299, 314, 315, 355, 365, 411, 431, 461, 469, 476]}, "(0, 0, ζ)": {"ζ = 0": [0, 0, 0, 78, 92, 99, 106, 110, 111, 134, 140, 147, 147, 151, 155, 182, 200, 206, 206, 214, 225, 225, 263, 270, 274, 285, 292, 311, 318, 353, 368, 410, 427, 447, 462, 478], "ζ = 1/4*": [30, 33, 54, 78, 91, 94, 101, 104, 116, 136, 140, 145, 151, 153, 172, 189, 199, 204, 209, 214, 223, 225, 262, 271, 274, 284, 292, 312, 321, 349, 367, 410, 429, 461, 463, 486], "ζ = 1/2": [54, 60, 62, 71, 86, 93, 96, 112, 121, 137, 140, 144, 148, 154, 177, 198, 198, 202, 205, 221, 224, 232, 258, 273, 273, 283, 292, 313, 322, 346, 366, 411, 435, 461, 466, 500]}}, "density_of_states": {"bin_width_cm-1": 40, "percent_of_modes": [0, 6, 14, 15, 12, 11, 8, 14, 5, 1, 6, 4, 3]}, "mean_frequency_cm-1": 232, "mean_frequency_by_element_cm-1": {"Y": 163, "Cu": 134, "P": 267, "O": 402}, "debye_temperature_of_the_mean_frequency_K": 446, "widest_gap_cm-1": 31, "branch_groups": [{"branches": 31, "range_cm-1": [0, 378], "kinetic_energy_percent": {"Y": 38, "P": 35, "Cu": 19}}, {"branches": 5, "range_cm-1": [409, 512], "kinetic_energy_percent": {"O": 75, "P": 21}}], "zero_point_energy_meV_per_atom": 43.2, "vibrational_free_energy_meV_per_atom": {"50 K": 43, "100 K": 40, "200 K": 26, "298 K": 3, "600 K": -110, "1000 K": -319}, "vibrational_entropy_J_per_K_mol_atoms": {"50 K": 2.1, "100 K": 7.8, "200 K": 18.8, "298 K": 27.2, "600 K": 43.5, "1000 K": 56.0}, "isochoric_heat_capacity_J_per_K_mol_atoms": {"50 K": 4.8, "100 K": 12.1, "200 K": 19.4, "298 K": 22.1, "600 K": 24.2, "1000 K": 24.7}, "isochoric_specific_heat_at_298_K_J_per_g_K": 0.415, "mean_on_site_force_constant_N_per_m": {"Y": 162, "Cu": 82, "P": 142, "O": 160}, "rms_displacement_along_one_axis_at_298_K_Å": {"Y": 0.076, "Cu": 0.105, "P": 0.08, "O": 0.081}, "rms_displacement_along_one_axis_at_0_K_Å": {"Y": 0.037, "Cu": 0.049, "P": 0.049, "O": 0.055}, "rms_displacement_by_axis_at_298_K_Å": {"Y": {"a": 0.074, "b": 0.07, "c": 0.081}, "Cu": {"a": 0.084, "b": 0.102, "c": 0.091}, "P": {"a": 0.073, "b": 0.078, "c": 0.081}, "O": {"a": 0.085, "b": 0.074, "c": 0.082}}}, "ground_state": {"method": "r²SCAN", "program": "dft", "energy_above_hull_meV_per_atom": 34, "magnetic_order": "none"}, "notes_on_the_results": {"notes": ["With so small a gap the electrons are smeared by 0.15 eV, as a metal's are, which can put some of them across it.", "The band gap in r²SCAN is too small for Born charges, so the LO–TO splitting is left out near Γ, and the top of each band of modes may be too low. So may the highest frequency, and any gap between the bands may be too wide or not be real.", "The zone's boundary is listed only where a wave doubles the cell. The softest mode there has 65% of its kinetic energy on Y and 21% on Cu.", "It's calculated as a metal, without LO–TO splitting, so if the real crystal has a gap, the top of each band of modes may be too low.", "The remaining notes are on the crystal's structure and ground state.", "The crystal's relaxation moved far from the starting structure."]}, "run_times": {"this_property": ["r²SCAN single point, 97 runs: from 13 s (12 atoms, 384 k-points) to 91 s (24 atoms, 192 k-points) on 16 vCPUs, summing to 70 min.", "phonopy, phonon spectrum and thermal properties from given force constants (12 atoms): 2 s on 4 vCPUs (AMD EPYC).", "phonopy, phonon density of states from given force constants (12 atoms): 2 s on 4 vCPUs (AMD EPYC).", "phonopy, phonon dispersion from given force constants (12 atoms): 1 s on 4 vCPUs (AMD EPYC).", "Together these used 19 vCPU-hours."]}}